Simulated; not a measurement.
{"formula": "La3Y2Ga3O12", "space_group": "Ia-3d", "property": "lattice thermal conductivity", "of": {"temperature_K": 600}, "method": {"name": "the phonons' Boltzmann equation with three-phonon, four-phonon and isotope scattering, and wave-like tunnelling between branches, on forces from r²SCAN", "program": "The DFT code, phono3py 4.13 and FourPhonon 1.3, with our own scripts for the force constants", "known_error": "In our test of r²SCAN near 300 K on 44 crystals that are bonded in three dimensions, it lay typically 13% above single crystals' measured values and 50% above polycrystals', and one in ten was off by a factor of 2."}, "notes": ["The crystal is taken as perfectly ordered, and any mixing of its elements on one kind of site, as in a solid solution, would usually lower the conductivity, and greatly if their masses differ widely.", "The conductivity is a mean over directions, for the perfect lattice as it is at 0 K, whether or not that survives to this temperature.", "The force constants were fitted to the forces in 18 randomly displaced supercells, with Born charges found by perturbation theory with r²SCAN.", "The strongest bonds set the cubic forces' share, which says little of a loosely held atom.", "The carriers' medians are weighted by the heat that each mode carries, and that of the free path needn't be the product of the other two. These medians follow whichever modes still carry the heat, so more scattering can raise them.", "Branches are counted from the lowest at each wavevector.", "The phonons' mesh has 125 wavevectors, and a listed mode's share of the heat is that of all its equivalent wavevectors together. The modes nearest Γ also stand for the longer waves that the mesh misses, so their shares, and those of the lowest frequencies, depend on the mesh.", "Tunnelling between branches is in the conductivity, and is left out of the shares of the heat and of the medians.", "Wavevectors q are in the reciprocal axes of the conventional cell.", "The remaining notes are on the crystal's structure and ground state.", "The gap in r²SCAN is typically 20 to 30% too narrow, by our tests."], "values": {"conductivity_W_per_m_K": 2.6, "isotopically_pure_conductivity_W_per_m_K": 2.7, "conductivity_in_100_nm_grains_W_per_m_K": 2.0, "frequency_below_which_heat_is_carried_in_100_nm_grains_cm-1": {"50%": 49, "90%": 166}, "percent_of_heat_by_the_lowest_three_branches_in_100_nm_grains": 62, "lattice_thermal_diffusivity_mm2_per_s": 0.93, "isochoric_heat_capacity_MJ_per_m3_K": 2.76, "heat_carriers": {"median_free_path_nm": 35, "median_speed_km_per_s": 3.0, "median_lifetime_ps": 8.5, "percent_of_heat_capacity_that_carries_half_the_heat": 0.26}, "frequency_below_which_heat_is_carried_cm-1": {"50%": 43, "90%": 131}, "percent_of_heat_by_frequency_cm-1": {"0 to 40": 40, "40 to 60": 30, "60 to 80": 10, "80 to 100": 7, "100 to 120": 2, "120 to 140": 3, "140 to 160": 2, "160 to 180": 1, "180 to 200": 1, "over 200": 5}, "percent_of_heat_by_branch": {"1": 29, "2": 30, "3": 15, "4": 1, "5": 3, "6": 1, "7 to 240": 21}, "modes_that_carry_the_most_heat": [{"branch": 2, "at": "q = (1/5, 1/5, 0)", "equivalent_wavevectors": 12, "frequency_cm-1": 26, "speed_km_per_s": 3.5, "lifetime_ps": 33, "percent_of_heat": 15.0}, {"branch": 1, "at": "q = (1/5, 1/5, 0)", "equivalent_wavevectors": 12, "frequency_cm-1": 22, "speed_km_per_s": 3.0, "lifetime_ps": 42, "percent_of_heat": 14.3}, {"branch": 3, "at": "q = (1/5, 1/5, 0)", "equivalent_wavevectors": 12, "frequency_cm-1": 44, "speed_km_per_s": 6.0, "lifetime_ps": 8.7, "percent_of_heat": 11.5}, {"branch": 1, "at": "q = (2/5, 1/5, 1/5)", "equivalent_wavevectors": 24, "frequency_cm-1": 40, "speed_km_per_s": 3.0, "lifetime_ps": 12, "percent_of_heat": 6.1}, {"branch": 2, "at": "q = (2/5, 1/5, 1/5)", "equivalent_wavevectors": 24, "frequency_cm-1": 42, "speed_km_per_s": 3.2, "lifetime_ps": 11, "percent_of_heat": 6.1}, {"branch": 3, "at": "q = (2/5, 0, 0)", "equivalent_wavevectors": 6, "frequency_cm-1": 64, "speed_km_per_s": 5.5, "lifetime_ps": 6.1, "percent_of_heat": 2.9}, {"branch": 2, "at": "q = (3/5, 1/5, 0)", "equivalent_wavevectors": 24, "frequency_cm-1": 50, "speed_km_per_s": 2.9, "lifetime_ps": 6.5, "percent_of_heat": 2.7}, {"branch": 1, "at": "q = (2/5, 0, 0)", "equivalent_wavevectors": 6, "frequency_cm-1": 31, "speed_km_per_s": 2.9, "lifetime_ps": 20, "percent_of_heat": 2.6}], "heat_capacity_weighted_anharmonic_linewidth_percent_of_frequency": 3.8, "cubic_forces_at_classical_thermal_displacements_percent_of_harmonic": 22, "four_phonon_percent_of_heat_carrying_phonons_scattering": 6, "tunnelling_percent_of_conductivity": 34}, "structure": {"cell": {"a": 13.125}, "sites": [["La", "24c", 0.125, 0, 0.25], ["Y", "16a", 0, 0, 0], ["Ga", "24d", 0.375, 0, 0.25], ["O", "96h", 0.0322, 0.057, 0.6583]], "relaxed_in": "r²SCAN", "starting_structure": "a guess, made by putting other elements into another crystal's structure, and relaxing or resizing it with learned potentials"}, "ground_state": {"method": "r²SCAN", "program": "dft", "energy_above_hull_meV_per_atom": 0, "magnetic_order": "none"}, "notes_on_the_results": {"notes": ["The conductivity would be 5% higher without four-phonon scattering, and unchanged in the relaxation-time approximation.", "Our own correction for the longest sound waves, which phono3py's mesh samples poorly, gives 14% of the conductivity.", "The grains' walls are taken to scatter every phonon. The conductivity in grains includes 0.87 W/(m K) of tunnelling, which was calculated again with the walls' scattering added to the modes' widths.", "Tunnelling isn't calculated again for the mean values without four-phonon scattering and with one isotope of each element, but is held at 0.87 W/(m K).", "By the fitted force constants, the lowest optical mode at Γ is 67 cm⁻¹, with 60% of its kinetic energy on La and 25% on Y; and the lowest mode of the waves that double the cell, at N, is 52 cm⁻¹, moving the atoms mostly across the wavevector, with 47% of its kinetic energy on La, 20% on Y, 18% on Ga and 15% on O. A mode can be low because its atoms are heavy, so these shares needn't show which atom is held most loosely.", "A separate calculation of its harmonic spectrum, by frozen waves, found no imaginary mode at its own wavevectors."]}, "run_times": {"this_property": ["Drawing of randomly displaced supercells: 4 s on 4 vCPUs (AMD EPYC).", "r²SCAN single point, 22 runs: from 42 s (320 atoms, 1 k-point) to 4.5 min (400 atoms, 2 k-points) on 16 vCPUs, summing to 45 min.", "r²SCAN DFPT permittivity and Born charges with their ground state (80 atoms, 2×2×2 k-mesh, further k-points of its own for the field's response): 59 s on 16 vCPUs (Intel Xeon).", "phono3py and FourPhonon, phonon Boltzmann transport with three-phonon scattering and randomly sampled four-phonon processes, after a fit of force constants to given forces (80 atoms, 125 three-phonon q-points): 12 min on 32 vCPUs (AMD EPYC).", "Together these used 19 vCPU-hours."]}}